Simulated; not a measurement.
{"series": "Adsorption of F2 on the Cl-ended (100) faces of Si and Ge", "what_changes": "the share of Ge", "about": "These values are gathered from the members' own records, and the series may have further members that aren't given here. A pair of members is compared in the methods that have both. The methods disagree on it if two put it in opposite orders, each by more than any stated margin, and it's otherwise too close to tell if one is within that margin. Signs are counted likewise. A percentage is null where the mean size is within the margin. Agreement between methods doesn't show that they're right.", "quantities": [{"quantity": "adsorption energy, in eV", "methods_and_checks": ["Plane-wave PAW DFT, with one adsorbate in a periodic slab's cell. A learned potential proposed the poses, r²SCAN+rVV10 relaxed the best, and the other functionals took its lowest structure, which they relaxed again on metals and left as it was elsewhere, so another form may be lower in them. Each value is for the lowest structure found in which the adsorbate stays whole, counted from the clean slab and the free adsorbate, and is negative for binding. A member that reacted in every start, or in effect in its lowest structure, is missing. Reactions weren't searched for and no barrier was calculated, so a member with no remark on a lower product may be only metastable too. Members can also differ in their cell, as each one's coverage shows, and unlike surfaces in their slab's thickness and in how fully they're ended."], "members": [{"member": "Si(100)-(2×1), with one Cl on each dimer atom", "note": "0.8 per nm²; no bond to the surface; the search also met a lower product of a reaction, at -6.95 eV in r²SCAN+rVV10; its class is unchecked against measurements", "r²SCAN+rVV10": -0.13, "rev-vdW-DF2": -0.12, "RPBE-D3": -0.06, "HSE06-D3": -0.03, "ωB97M-V": -0.06}, {"member": "Si₀.₅Ge₀.₅(100)-(2×1), with one Cl on each dimer atom", "note": "0.8 per nm²; no bond to the surface; the search also met a lower product of a reaction, at -7.06 eV in r²SCAN+rVV10; its class is unchecked against measurements", "r²SCAN+rVV10": -0.15, "rev-vdW-DF2": -0.15, "RPBE-D3": -0.08, "HSE06-D3": -0.03, "ωB97M-V": -0.04}, {"member": "Ge(100)-(2×1), with one Cl on each dimer atom", "note": "0.8 per nm²; no bond to the surface; the search also met a lower product of a reaction, at -6.53 eV in r²SCAN+rVV10; its class is unchecked against measurements", "r²SCAN+rVV10": -0.14, "rev-vdW-DF2": -0.13, "RPBE-D3": -0.06, "HSE06-D3": -0.03, "ωB97M-V": -0.05}], "agreement": {"margin": 0.05, "all methods": {"on_each_member's_sign": {"agree": 0, "disagree": 0, "too_close_to_tell": 3}, "on_each_pair's_order": {"agree": 0, "disagree": 0, "too_close_to_tell": 3}}, "rev-vdW-DF2 against r²SCAN+rVV10": {"on_each_member's_sign": {"agree": 3, "disagree": 0}, "on_each_pair's_order": {"agree": 0, "disagree": 0, "too_close_to_tell": 3}, "mean_difference": 0.00667, "mean_absolute_difference_as_percent_of_the_mean_size": 4.8, "mean_absolute_difference_in_changes_between_members_as_percent_of_their_mean_size": null}, "RPBE-D3 against r²SCAN+rVV10": {"on_each_member's_sign": {"agree": 3, "disagree": 0}, "on_each_pair's_order": {"agree": 0, "disagree": 0, "too_close_to_tell": 3}, "mean_difference": 0.0733, "mean_absolute_difference_as_percent_of_the_mean_size": 52.4, "mean_absolute_difference_in_changes_between_members_as_percent_of_their_mean_size": null}, "HSE06-D3 against r²SCAN+rVV10": {"on_each_member's_sign": {"agree": 0, "disagree": 0, "too_close_to_tell": 3}, "on_each_pair's_order": {"agree": 0, "disagree": 0, "too_close_to_tell": 3}, "mean_difference": 0.11, "mean_absolute_difference_as_percent_of_the_mean_size": 78.6, "mean_absolute_difference_in_changes_between_members_as_percent_of_their_mean_size": null}, "ωB97M-V against r²SCAN+rVV10": {"on_each_member's_sign": {"agree": 1, "disagree": 0, "too_close_to_tell": 2}, "on_each_pair's_order": {"agree": 0, "disagree": 0, "too_close_to_tell": 3}, "mean_difference": 0.09, "mean_absolute_difference_as_percent_of_the_mean_size": 64.3, "mean_absolute_difference_in_changes_between_members_as_percent_of_their_mean_size": null}}}]}